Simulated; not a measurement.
{"material": "P6₃/mmc BaAgP(10-12) on F-43m ScNiSb(110)", "family": "junctions of semiconductors and insulators", "design": {"substrate": "ScNiSb", "film": "BaAgP", "fit": 1}, "method": "One abrupt interface between two stoichiometric slabs in vacuum, at 0 K, with the film strained to the substrate. Indices are on the axes of each space group's standard setting. Each crystal was relaxed beforehand in r²SCAN+rVV10 in VASP. The learned potential PET-MAD ranked its faces and endings, and with D3 chose the arrangement, and but for magnetic metals and some other magnets set the film's thinning and inner displacements and each slab's far face, which DFT holds as they are. r²SCAN+rVV10 in our DFT code (PAW, 480 eV, dipole correction) relaxed up to 6 Å on each side of the interface, and the same atoms of each slab alone, for up to three pairs of endings. The values are those of the pair with the highest work of separation less the cost of its two cuts, which is the potential's less what the bare slabs gain in DFT. Band edges are those of the unstrained bulk crystals in HSE06, plus any spin–orbit shift from r²SCAN in VASP, lined up by the atoms' potentials in each slab's middle, and followed to the interface along any field there.", "check_against_measurements": {"summary": "The valence offsets were compared with published measurements on 103 pairs, whatever face was measured, and the conduction offsets on 40, many of them derived from measured gaps. They were 0.91 and 0.93 eV off (root mean square). Half of the valence offsets were within 0.38 eV, but 19 missed by over 1 eV, and the worst by 3.9 eV. Sorted afterwards, those with a face that is said to be made neutral by a partly filled plane, or with a warning of a field, did no better than predicting no change, and those with a gap of over 6 eV were about 1.2 eV off. The work and the dipole are unchecked. About a fifth of the library was added after this comparison: most of its magnets, ordered alloys and semimetals, every crystal of over 24 atoms, and those with Pr, Nd or a noble gas.", "properties": {"valence offset": {"bar": "missed, with a mean error in a change of 0.92 eV, against a bar of 0.35 and 1.76 for predicting no change", "least_change_taken_as_resolved": "0.95 eV"}, "conduction offset": {"bar": "missed, with a mean error in a change of 0.70 eV, against a bar of 0.35 and 1.42 for predicting no change", "least_change_taken_as_resolved": "0.95 eV"}}}, "known_limit": "Our DFT code often warns that a k-mesh, which is shifted off Γ, lacks the crystal's symmetry. For 107 bulk crystals with that warning, the HSE06 gaps were within 0.1 eV of VASP's. Its effect on the slabs is untested.", "warnings": ["Nothing tests how far the two crystals would react in time, or whether this interface could be grown. Other faces, endings or oxygen contents can give very different values."], "caution": "Some of these results are doubtful; see the notes after them.", "substrate": {"formula": "ScNiSb", "space_group": "F-43m", "lattice_lengths_A": [6.066, 6.066, 6.066], "face": "(110)", "cells_in_the_ending": 1, "outer_planes_before_relaxing": "ScNiSb, ScNiSb at 2.1 Å", "on_the_relaxed_bare_face": "each element's outermost atom lies at a depth of 0.0 Å for Sb, 0.2 Å for Sc and 0.3 Å for Ni", "hse06_gap_eV": 0.36, "r2scan_rvv10_gap_without_spin_orbit_coupling_eV": 0.35, "spin_orbit_coupling_included": true, "bare_ionisation_energy_eV": 4.03, "bare_electron_affinity_eV": 3.67}, "film": {"formula": "BaAgP", "space_group": "P6_3/mmc", "lattice_lengths_A": [4.484, 4.484, 8.865], "face": "(10-12)", "cells_in_the_ending": 1, "outer_planes_before_relaxing": "AgP, Ba₂ at 0.5 Å, AgP at 1.0 Å, AgP at 2.9 Å", "on_the_relaxed_bare_face": "each element's outermost atom lies at a depth of 0.0 Å for Ag, 0.1 Å for P and 0.1 Å for Ba", "note": "The lattice lengths are the unstrained crystal's, and the bare levels the strained film's.", "hse06_gap_eV": 0.73, "r2scan_rvv10_gap_without_spin_orbit_coupling_eV": 0.39, "spin_orbit_coupling_included": true, "bare_ionisation_energy_eV": 3.15, "bare_electron_affinity_eV": 2.41}, "fit": "1 cell of BaAgP(10-12) on 2 of ScNiSb(110), with [1-210] along [1-10], in 52.0 Å² and 114 atoms; the film is strained by +2.9% and −4.3% in the plane and +0.7% along its normal", "values": {"valence_offset_eV": -0.41, "conduction_offset_eV": -0.04, "work_of_separation_J_per_m2": 1.72, "shortest_distance_across_A": 2.3, "interface_dipole_eV": -1.29, "alignment": "between types I and II, as the two conduction edges are nearly level"}, "standard_errors": {}, "definitions": {"valence_offset_eV": "The film's valence edge less the substrate's.", "conduction_offset_eV": "The film's conduction edge less the substrate's.", "work_of_separation_J_per_m2": "The energy to part the interface into two relaxed slabs, with the film still strained.", "shortest_distance_across_A": "The shortest distance between an atom of the substrate and one of the film.", "interface_dipole_eV": "How far joining raises the film's levels against the substrate's, from where a common vacuum level puts them."}, "search": ["the learned potential PET-MAD, with D3's dispersion, relaxed 32 placings, and has a work of separation of 1.90 J/m² for this one", "ScNiSb ends, before relaxing and in one cell of its face, in ScNiSb, ScNiSb at 2.1 Å", "BaAgP ends, before relaxing and in one cell of its face, in AgP, Ba₂ at 0.5 Å, AgP at 1.0 Å, AgP at 2.9 Å"], "other_endings": [], "bonding": "shortest distance across 2.30 Å (P–Ni, the film's atom first); contacts within 1.17 times their covalent radii and 0.7 Å of both atoms' shortest: P–Ni 1.9 per nm² at 2.30 Å, P–Sc 1.9 per nm² at 2.63 Å, Ag–Ni 1.9 per nm² at 2.66 Å, Ag–Sc 5.8 per nm² at 2.77–3.34 Å, Ba–Sb 5.8 per nm² at 3.28–3.92 Å", "structure": {"cell_A": [[4.289, 0.0, 0.0], [0.0, 12.131, 0.0], [0.0, 0.0, 60.48]], "symbols": "Sc Ni Sb Sc Ni Sb Sc Ni Sb Sc Ni Sb Sc Ni Sb Sc Ni Sb Sc Ni Sb Sc Ni Sb Sc Ni Sb Sc Ni Sb Sc Ni Sb Sc Ni Sb Sc Ni Sb Sc Ni Sb Sc Ni Sb Sc Ni Sb Sc Ni Sb Sc Ni Sb Sc Ni Sb Sc Ni Sb Sc Ni Sb Sc Ni Sb Ag P Ba Ba Ag P Ag P Ba Ba Ag P Ag P Ba Ba Ag P Ag P Ba Ba Ag P Ag P Ba Ba Ag P Ag P Ba Ba Ag P Ag P Ba Ba Ag P Ag P Ba Ba Ag P", "substrate_atoms": 66, "positions_from_the_learned_potential_A": [[0.0, 12.1, 7.86], [2.14, 4.45, 7.96], [0.0, 3.01, 7.66], [2.15, 3.03, 9.91], [4.29, 1.51, 9.95], [2.14, 6.08, 9.94], [0.0, 0.0, 12.07], [2.14, 4.55, 12.07], [4.29, 3.03, 12.07], [2.14, 3.03, 14.2], [0.0, 1.52, 14.2], [2.14, 0.0, 14.2], [0.0, 6.07, 16.34], [2.14, 4.55, 16.34], [0.0, 3.03, 16.34], [2.14, 3.03, 18.49], [0.0, 1.52, 18.49], [2.14, 0.0, 18.49], [0.0, 0.0, 20.63], [2.14, 4.55, 20.63], [0.0, 3.03, 20.63], [2.14, 3.03, 22.78], [0.0, 1.52, 22.78], [2.14, 0.0, 22.78], [4.27, 12.13, 24.9], [2.14, 4.56, 24.91], [4.28, 3.03, 24.9], [2.13, 3.05, 27.04], [4.24, 1.5, 26.99], [2.08, 0.02, 27.03], [4.08, 0.02, 29.28], [2.21, 4.58, 29.21], [4.29, 3.04, 29.09], [0.0, 6.03, 7.86], [2.14, 10.52, 7.96], [0.0, 9.08, 7.66], [2.15, 9.09, 9.91], [4.29, 7.57, 9.95], [2.14, 0.01, 9.94], [0.0, 6.07, 12.07], [2.14, 10.61, 12.07], [4.29, 9.1, 12.07], [2.14, 9.1, 14.2], [0.0, 7.58, 14.2], [2.14, 6.07, 14.2], [0.0, 12.13, 16.34], [2.14, 10.62, 16.34], [0.0, 9.1, 16.34], [2.14, 9.1, 18.49], [0.0, 7.58, 18.49], [2.14, 6.07, 18.49], [0.0, 6.07, 20.63], [2.14, 10.62, 20.63], [0.0, 9.1, 20.63], [2.14, 9.1, 22.78], [0.0, 7.58, 22.78], [2.14, 6.07, 22.78], [0.02, 6.06, 24.93], [2.14, 10.61, 24.9], [0.0, 9.09, 24.91], [2.16, 9.1, 27.03], [0.04, 7.56, 27.03], [2.19, 6.07, 27.09], [0.13, 6.1, 29.36], [2.09, 10.63, 29.07], [0.03, 9.13, 29.13], [3.18, 0.13, 52.82], [1.04, 6.54, 52.8], [3.18, 8.83, 52.76], [1.03, 3.08, 52.48], [3.18, 5.55, 52.12], [1.04, 11.64, 52.07], [1.04, 9.77, 50.19], [3.18, 3.67, 50.19], [1.03, 6.36, 49.6], [3.18, 0.26, 49.56], [1.04, 2.85, 49.12], [3.18, 8.98, 49.12], [3.18, 7.23, 47.16], [1.04, 1.19, 47.18], [3.18, 3.76, 46.67], [1.04, 9.83, 46.67], [3.18, 0.29, 46.18], [1.04, 6.33, 46.17], [1.04, 4.6, 44.22], [3.18, 10.69, 44.24], [1.04, 1.12, 43.73], [3.18, 7.19, 43.73], [1.03, 9.78, 43.24], [3.18, 3.7, 43.23], [3.18, 1.97, 41.28], [1.04, 8.05, 41.29], [3.18, 10.62, 40.79], [1.04, 4.56, 40.79], [3.18, 7.15, 40.3], [1.04, 1.06, 40.29], [1.04, 11.46, 38.34], [3.18, 5.42, 38.35], [1.04, 7.99, 37.85], [3.18, 1.92, 37.85], [1.03, 4.52, 37.36], [3.18, 10.56, 37.34], [3.09, 8.85, 35.41], [1.16, 2.81, 35.42], [3.04, 5.42, 34.88], [1.13, 11.45, 34.94], [3.36, 1.92, 34.43], [0.86, 7.89, 34.44], [0.49, 6.42, 32.32], [3.63, 0.17, 32.5], [1.52, 2.79, 31.98], [2.71, 8.95, 32.0], [1.53, 11.81, 31.36], [2.55, 5.71, 31.18]], "relaxed_positions_A": [[0.0, 12.1, 7.86], [2.14, 4.45, 7.96], [0.0, 3.01, 7.66], [2.15, 3.03, 9.91], [4.29, 1.51, 9.95], [2.14, 6.08, 9.94], [0.0, 0.0, 12.07], [2.14, 4.55, 12.07], [4.29, 3.03, 12.07], [2.14, 3.03, 14.2], [0.0, 1.52, 14.2], [2.14, 0.0, 14.2], [0.0, 6.07, 16.34], [2.14, 4.55, 16.34], [0.0, 3.03, 16.34], [2.14, 3.03, 18.49], [0.0, 1.52, 18.49], [2.14, 0.0, 18.49], [0.0, 0.0, 20.63], [2.14, 4.55, 20.63], [0.0, 3.03, 20.63], [2.14, 3.03, 22.78], [0.0, 1.52, 22.78], [2.14, 0.0, 22.78], [4.27, 12.12, 24.92], [2.15, 4.56, 24.91], [4.29, 3.03, 24.9], [2.14, 3.03, 27.04], [4.25, 1.5, 27.01], [2.09, 0.01, 27.06], [4.09, 0.04, 29.27], [2.22, 4.57, 29.22], [4.29, 3.06, 29.09], [0.0, 6.03, 7.86], [2.14, 10.52, 7.96], [0.0, 9.08, 7.66], [2.15, 9.09, 9.91], [4.29, 7.57, 9.95], [2.14, 0.01, 9.94], [0.0, 6.07, 12.07], [2.14, 10.61, 12.07], [4.29, 9.1, 12.07], [2.14, 9.1, 14.2], [0.0, 7.58, 14.2], [2.14, 6.07, 14.2], [0.0, 12.13, 16.34], [2.14, 10.62, 16.34], [0.0, 9.1, 16.34], [2.14, 9.1, 18.49], [0.0, 7.58, 18.49], [2.14, 6.07, 18.49], [0.0, 6.07, 20.63], [2.14, 10.62, 20.63], [0.0, 9.1, 20.63], [2.14, 9.1, 22.78], [0.0, 7.58, 22.78], [2.14, 6.07, 22.78], [0.01, 6.06, 24.94], [2.14, 10.61, 24.9], [0.0, 9.09, 24.91], [2.16, 9.09, 27.05], [0.04, 7.55, 27.05], [2.19, 6.06, 27.1], [0.14, 6.1, 29.39], [2.1, 10.62, 29.1], [0.03, 9.14, 29.14], [3.18, 0.13, 52.86], [1.03, 6.53, 52.83], [3.17, 8.82, 52.79], [1.03, 3.08, 52.52], [3.17, 5.54, 52.15], [1.03, 11.63, 52.11], [1.03, 9.77, 50.22], [3.17, 3.66, 50.23], [1.03, 6.35, 49.63], [3.17, 0.25, 49.59], [1.03, 2.84, 49.16], [3.17, 8.97, 49.16], [3.17, 7.23, 47.2], [1.03, 1.18, 47.21], [3.17, 3.75, 46.71], [1.03, 9.82, 46.71], [3.17, 0.28, 46.22], [1.03, 6.32, 46.2], [1.03, 4.59, 44.26], [3.17, 10.68, 44.27], [1.03, 1.12, 43.77], [3.17, 7.19, 43.77], [1.03, 9.78, 43.28], [3.17, 3.69, 43.26], [3.17, 1.96, 41.32], [1.03, 8.05, 41.33], [3.17, 10.62, 40.82], [1.03, 4.55, 40.82], [3.17, 7.14, 40.33], [1.03, 1.05, 40.32], [1.03, 11.46, 38.37], [3.17, 5.41, 38.39], [1.03, 7.98, 37.88], [3.17, 1.92, 37.88], [1.03, 4.51, 37.39], [3.17, 10.55, 37.38], [3.08, 8.85, 35.45], [1.16, 2.79, 35.44], [3.05, 5.42, 34.9], [1.13, 11.44, 34.96], [3.36, 1.93, 34.45], [0.85, 7.9, 34.48], [0.48, 6.45, 32.34], [3.64, 0.18, 32.52], [1.54, 2.8, 31.96], [2.69, 8.95, 32.01], [1.53, 11.82, 31.4], [2.53, 5.74, 31.18]], "largest_force_eV_per_A": 0.028}, "notes_on_the_results": {"warnings": ["The joined cell has next to no gap in r²SCAN, so the offsets depend on how the states there are filled."]}, "run_times": ["structure search with the learned potential PET-MAD and D3 (114 atoms): 160 s on 16 vCPUs (AMD EPYC).", "r²SCAN+rVV10 potentials and edges of a bulk crystal in our DFT code, 2 runs (3 to 6 atoms): 5 to 8 s each on 16 vCPUs (AMD EPYC).", "HSE06 band edges of a bulk crystal in our DFT code, 2 runs (3 to 6 atoms): 8 to 17 s each on 16 vCPUs (AMD EPYC).", "r²SCAN+rVV10 relaxation of a slab in our DFT code, 3 runs (48 to 114 atoms): 54 to 754 s each on 16 vCPUs (AMD EPYC, Intel Xeon).", "r²SCAN+rVV10 single point of a slab in our DFT code, 3 runs (48 to 114 atoms): 70 to 226 s each on 16 vCPUs (AMD EPYC, Intel Xeon)."]}